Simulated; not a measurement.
{"material": "C2/c LaNbO₄(110) on P4/nmm Ba₂OTe(001)", "family": "junctions of semiconductors and insulators", "design": {"substrate": "Ba2OTe", "film": "LaNbO4", "fit": 1}, "method": "One abrupt interface between two stoichiometric slabs in vacuum, at 0 K, with the film strained to the substrate. Indices are on the axes of each space group's standard setting. Each crystal was relaxed beforehand in r²SCAN+rVV10 in VASP. The learned potential PET-MAD ranked its faces and endings, and with D3 chose the arrangement, and but for magnetic metals and some other magnets set the film's thinning and inner displacements and each slab's far face, which DFT holds as they are. r²SCAN+rVV10 in our DFT code (PAW, 480 eV, dipole correction) relaxed up to 6 Å on each side of the interface, and the same atoms of each slab alone, for up to three pairs of endings. The values are those of the pair with the highest work of separation less the cost of its two cuts, which is the potential's less what the bare slabs gain in DFT. Band edges are those of the unstrained bulk crystals in HSE06, plus any spin–orbit shift from r²SCAN in VASP, lined up by the atoms' potentials in each slab's middle, and followed to the interface along any field there.", "check_against_measurements": {"summary": "The valence offsets were compared with published measurements on 103 pairs, whatever face was measured, and the conduction offsets on 40, many of them derived from measured gaps. They were 0.91 and 0.93 eV off (root mean square). Half of the valence offsets were within 0.38 eV, but 19 missed by over 1 eV, and the worst by 3.9 eV. Sorted afterwards, those with a face that is said to be made neutral by a partly filled plane, or with a warning of a field, did no better than predicting no change, and those with a gap of over 6 eV were about 1.2 eV off. The work and the dipole are unchecked. About a fifth of the library was added after this comparison: most of its magnets, ordered alloys and semimetals, every crystal of over 24 atoms, and those with Pr, Nd or a noble gas.", "properties": {"valence offset": {"bar": "missed, with a mean error in a change of 0.92 eV, against a bar of 0.35 and 1.76 for predicting no change", "least_change_taken_as_resolved": "0.95 eV"}, "conduction offset": {"bar": "missed, with a mean error in a change of 0.70 eV, against a bar of 0.35 and 1.42 for predicting no change", "least_change_taken_as_resolved": "0.95 eV"}}}, "known_limit": "Our DFT code often warns that a k-mesh, which is shifted off Γ, lacks the crystal's symmetry. For 107 bulk crystals with that warning, the HSE06 gaps were within 0.1 eV of VASP's. Its effect on the slabs is untested.", "warnings": ["Nothing tests how far the two crystals would react in time, or whether this interface could be grown. Other faces, endings or oxygen contents can give very different values."], "substrate": {"formula": "Ba2OTe", "space_group": "P4/nmm", "lattice_lengths_A": [5.042, 5.042, 9.982], "face": "(001)", "cells_in_the_ending": 1, "outer_planes_before_relaxing": "Ba, Te at 0.4 Å, O at 2.4 Å", "on_the_relaxed_bare_face": "each element's outermost atom lies at a depth of 0.0 Å for Ba, 0.3 Å for Te and 2.4 Å for O", "hse06_gap_eV": 2.42, "r2scan_rvv10_gap_without_spin_orbit_coupling_eV": 2.1, "spin_orbit_coupling_included": true, "bare_ionisation_energy_eV": 4.45, "bare_electron_affinity_eV": 2.03}, "film": {"formula": "LaNbO4", "space_group": "C2/c", "lattice_lengths_A": [7.321, 11.467, 5.193], "face": "(110)", "cells_in_the_ending": 1, "outer_planes_before_relaxing": "LaO, O at 0.5 Å, O at 0.8 Å, NbO at 1.4 Å", "on_the_relaxed_bare_face": "each element's outermost atom lies at a depth of 0.0 Å for O, 0.3 Å for La and 1.2 Å for Nb", "note": "The lattice lengths are the unstrained crystal's, and the bare levels the strained film's.", "hse06_gap_eV": 5.26, "r2scan_rvv10_gap_without_spin_orbit_coupling_eV": 4.21, "spin_orbit_coupling_included": true, "bare_ionisation_energy_eV": 6.21, "bare_electron_affinity_eV": 0.95}, "fit": "3 cells of LaNbO₄(110) on 4 of Ba₂OTe(001), with [1-12] along [110], in 101.7 Å² and 208 atoms; the film is strained by +4.0% and −1.5% in the plane and −0.7% along its normal", "values": {"valence_offset_eV": -2.23, "conduction_offset_eV": 0.62, "work_of_separation_J_per_m2": 0.74, "shortest_distance_across_A": 2.64, "interface_dipole_eV": -0.46, "alignment": "straddling (type I), with the lower conduction edge in Ba₂OTe and the higher valence edge in Ba₂OTe"}, "standard_errors": {}, "definitions": {"valence_offset_eV": "The film's valence edge less the substrate's.", "conduction_offset_eV": "The film's conduction edge less the substrate's.", "work_of_separation_J_per_m2": "The energy to part the interface into two relaxed slabs, with the film still strained.", "shortest_distance_across_A": "The shortest distance between an atom of the substrate and one of the film.", "interface_dipole_eV": "How far joining raises the film's levels against the substrate's, from where a common vacuum level puts them."}, "search": ["the learned potential PET-MAD, with D3's dispersion, relaxed 32 placings, and has a work of separation of 0.73 J/m² for this one", "Ba₂OTe ends, before relaxing and in one cell of its face, in Ba, Te at 0.4 Å, O at 2.4 Å", "LaNbO₄ ends, before relaxing and in one cell of its face, in LaO, O at 0.5 Å, O at 0.8 Å, NbO at 1.4 Å"], "other_endings": [], "bonding": "shortest distance across 2.64 Å (O–Ba, the film's atom first); contacts within 1.17 times their covalent radii and 0.7 Å of both atoms' shortest: O–Ba 4.9 per nm² at 2.64–3.20 Å, La–Te 3.9 per nm² at 3.21–3.71 Å", "structure": {"cell_A": [[5.042, 5.042, 0.0], [-10.083, 10.083, 0.0], [0.0, 0.0, 51.2]], "symbols": "Ba Te O Ba Ba O Te Ba Ba Te O Ba Ba O Te Ba Ba Te O Ba Ba O Te Ba Ba Te O Ba Ba O Te Ba Ba Te O Ba Ba O Te Ba Ba Te O Ba Ba O Te Ba Ba Te O Ba Ba O Te Ba Ba Te O Ba Ba O Te Ba La O O O Nb O O Nb O O O La La O O O Nb O O Nb O O O La La O O O Nb O O Nb O O O La La O O O Nb O O Nb O O O La La O O O Nb O O Nb O O O La La O O O Nb O O Nb O O O La La O O O Nb O O Nb O O O La La O O O Nb O O Nb O O O La La O O O Nb O O Nb O O O La La O O O Nb O O Nb O O O La La O O O Nb O O Nb O O O La La O O O Nb O O Nb O O O La", "substrate_atoms": 64, "positions_from_the_learned_potential_A": [[-5.04, 7.57, 6.8], [-2.52, 5.04, 7.12], [-5.04, 7.57, 9.18], [-0.01, 10.08, 10.08], [-2.53, 7.56, 10.08], [-2.52, 5.04, 10.96], [-5.04, 7.56, 13.04], [-2.52, 5.04, 13.4], [-5.04, 7.56, 16.71], [-2.52, 5.04, 17.07], [-5.04, 7.56, 19.15], [-0.05, 10.09, 19.89], [-2.54, 7.57, 20.11], [-2.64, 4.95, 20.77], [-4.63, 7.78, 23.11], [-2.76, 4.76, 23.16], [-5.04, 12.61, 6.8], [-2.52, 10.09, 7.12], [-5.04, 12.61, 9.18], [-5.05, 10.08, 10.08], [-2.53, 12.6, 10.08], [-2.52, 10.08, 10.96], [-5.04, 12.6, 13.04], [-2.52, 10.08, 13.4], [-5.04, 12.6, 16.71], [-2.52, 10.08, 17.07], [-5.04, 12.6, 19.15], [-4.9, 10.17, 20.16], [-7.48, 7.73, 20.07], [-2.38, 10.28, 21.02], [-4.92, 12.75, 22.93], [-2.12, 10.38, 23.44], [0.0, 2.52, 6.8], [-7.56, 10.09, 7.12], [0.0, 2.53, 9.18], [5.04, 5.04, 10.08], [2.51, 2.52, 10.08], [-7.56, 10.08, 10.96], [0.0, 2.52, 13.04], [-7.56, 10.08, 13.4], [0.0, 2.52, 16.71], [-7.56, 10.08, 17.07], [0.0, 2.52, 19.15], [-5.07, 15.09, 20.1], [-7.58, 12.53, 19.98], [-7.45, 10.15, 21.08], [-0.25, 2.35, 22.82], [-7.41, 10.26, 23.62], [0.0, 7.57, 6.8], [2.52, 5.04, 7.12], [0.0, 7.57, 9.18], [-0.01, 5.04, 10.08], [2.51, 7.56, 10.08], [2.52, 5.04, 10.96], [0.0, 7.56, 13.04], [2.52, 5.04, 13.4], [0.0, 7.56, 16.71], [2.52, 5.04, 17.07], [0.0, 7.56, 19.15], [-0.09, 5.0, 19.96], [2.47, 7.45, 19.94], [2.45, 4.93, 20.86], [-0.28, 7.36, 22.99], [2.19, 4.85, 23.31], [4.03, 5.35, 44.11], [-1.45, 7.48, 44.4], [1.73, 5.16, 44.05], [1.56, 8.13, 43.49], [0.8, 3.75, 43.26], [-9.24, 9.67, 42.86], [-1.4, 1.47, 42.2], [1.98, 7.35, 41.87], [-0.33, 8.05, 41.56], [1.14, 5.9, 40.99], [-2.74, 3.73, 40.73], [0.43, 0.78, 40.66], [2.03, 4.3, 39.37], [3.52, 6.44, 39.3], [-8.83, 9.37, 38.91], [-0.64, 7.11, 38.56], [-1.24, 2.78, 38.1], [-2.95, 3.42, 37.82], [1.58, 5.48, 37.28], [-0.14, 6.11, 36.99], [-0.73, 1.78, 36.53], [-9.35, 9.6, 36.18], [0.15, 7.5, 35.79], [3.31, 4.59, 35.72], [-0.09, 3.03, 34.42], [1.4, 5.16, 34.34], [-2.55, 3.05, 33.95], [3.96, 5.84, 33.61], [1.69, 6.54, 33.14], [-0.03, 7.18, 32.86], [-8.95, 9.24, 32.32], [4.46, 4.84, 32.04], [2.19, 5.54, 31.57], [-3.06, 3.28, 31.23], [-0.29, 1.18, 30.84], [-0.49, 8.37, 30.78], [2.84, 6.85, 29.51], [-4.08, 13.9, 29.39], [0.4, 6.79, 29.22], [1.89, 4.67, 28.66], [-0.41, 5.39, 28.24], [-0.38, 1.09, 28.0], [-2.56, 2.95, 27.3], [0.83, 8.8, 26.97], [0.18, 4.47, 26.68], [-0.2, 7.33, 26.54], [2.99, 5.24, 25.8], [-0.62, 2.27, 26.03], [-2.7, 5.35, 44.11], [-3.14, 12.53, 44.4], [-5.0, 5.16, 44.05], [-5.16, 8.13, 43.49], [-0.88, 8.79, 43.26], [-0.84, 4.63, 42.86], [-3.08, 6.51, 42.2], [-4.74, 7.35, 41.87], [-7.05, 8.05, 41.56], [-5.59, 5.9, 40.99], [-4.43, 8.78, 40.73], [-1.25, 5.82, 40.66], [0.35, 9.34, 39.37], [-3.21, 6.44, 39.3], [-0.43, 4.33, 38.91], [-2.32, 12.16, 38.56], [-2.92, 7.82, 38.1], [-4.63, 8.46, 37.82], [-5.15, 5.48, 37.28], [-1.82, 11.16, 36.99], [-2.41, 6.82, 36.53], [-0.94, 4.56, 36.18], [-6.57, 7.5, 35.79], [-3.41, 4.59, 35.72], [-1.77, 8.07, 34.42], [-0.28, 10.2, 34.34], [-4.23, 8.1, 33.95], [-2.76, 5.84, 33.61], [-5.04, 6.54, 33.14], [-6.75, 7.18, 32.86], [-0.54, 4.2, 32.32], [-2.26, 4.84, 32.04], [-4.54, 5.54, 31.57], [-4.74, 8.32, 31.23], [-1.97, 6.22, 30.84], [-7.2, 8.32, 30.77], [-3.91, 6.82, 29.45], [-0.72, 3.96, 29.37], [-6.34, 6.78, 29.0], [0.21, 9.66, 28.55], [-2.15, 10.34, 28.15], [-2.16, 6.0, 27.9], [-4.36, 7.99, 27.23], [-6.02, 8.81, 26.91], [-1.8, 9.59, 26.46], [-7.05, 7.5, 26.08], [-3.76, 4.99, 25.67], [-2.48, 7.3, 25.95], [-4.38, 10.39, 44.11], [0.23, 2.44, 44.4], [-6.68, 10.2, 44.05], [-6.84, 13.18, 43.49], [-7.6, 8.79, 43.26], [-2.52, 9.67, 42.86], [-4.76, 11.55, 42.2], [-6.42, 12.39, 41.87], [1.36, 3.01, 41.56], [-7.27, 10.94, 40.99], [-6.11, 13.82, 40.73], [-2.93, 10.86, 40.66], [-6.37, 9.34, 39.37], [-4.89, 11.48, 39.3], [-2.11, 9.37, 38.91], [1.04, 2.07, 38.56], [-4.6, 12.86, 38.1], [-6.31, 13.5, 37.82], [-6.83, 10.52, 37.28], [-8.54, 11.16, 36.99], [-4.1, 11.86, 36.53], [-2.62, 9.6, 36.18], [1.83, 2.45, 35.79], [-5.09, 9.63, 35.72], [-3.45, 13.11, 34.42], [-7.01, 10.2, 34.34], [-5.91, 13.14, 33.95], [-4.44, 10.88, 33.61], [-6.72, 11.58, 33.14], [1.65, 2.14, 32.86], [-2.22, 9.24, 32.32], [-3.94, 9.88, 32.04], [-6.22, 10.58, 31.57], [-6.42, 13.37, 31.23], [-3.65, 11.26, 30.84], [1.2, 3.35, 30.76], [-5.61, 11.86, 29.51], [-2.39, 8.89, 29.29], [-8.0, 11.83, 29.1], [-6.6, 9.61, 28.56], [-8.83, 10.32, 28.29], [-3.86, 11.06, 27.92], [-6.06, 13.18, 27.44], [2.4, 3.93, 26.95], [-8.55, 9.66, 26.57], [1.72, 2.51, 25.94], [-5.67, 10.22, 25.78], [-4.37, 12.42, 26.07]], "relaxed_positions_A": [[-5.04, 7.57, 6.8], [-2.52, 5.04, 7.12], [-5.04, 7.57, 9.18], [-0.01, 10.08, 10.08], [-2.53, 7.56, 10.08], [-2.52, 5.04, 10.96], [-5.04, 7.56, 13.04], [-2.52, 5.04, 13.4], [-5.04, 7.56, 16.71], [-2.52, 5.04, 17.07], [-5.04, 7.56, 19.15], [-0.04, 10.09, 19.9], [-2.53, 7.58, 20.13], [-2.64, 4.96, 20.79], [-4.64, 7.79, 23.12], [-2.75, 4.77, 23.18], [-5.04, 12.61, 6.8], [-2.52, 10.09, 7.12], [-5.04, 12.61, 9.18], [-5.05, 10.08, 10.08], [-2.53, 12.6, 10.08], [-2.52, 10.08, 10.96], [-5.04, 12.6, 13.04], [-2.52, 10.08, 13.4], [-5.04, 12.6, 16.71], [-2.52, 10.08, 17.07], [-5.04, 12.6, 19.15], [-4.9, 10.16, 20.17], [-7.49, 7.73, 20.07], [-2.38, 10.28, 21.04], [-4.93, 12.75, 22.93], [-2.12, 10.39, 23.46], [0.0, 2.52, 6.8], [-7.56, 10.09, 7.12], [0.0, 2.53, 9.18], [5.04, 5.04, 10.08], [2.51, 2.52, 10.08], [-7.56, 10.08, 10.96], [0.0, 2.52, 13.04], [-7.56, 10.08, 13.4], [0.0, 2.52, 16.71], [-7.56, 10.08, 17.07], [0.0, 2.52, 19.15], [-5.07, 15.09, 20.11], [-7.57, 12.53, 19.98], [-7.45, 10.15, 21.09], [-0.26, 2.35, 22.83], [-7.41, 10.25, 23.63], [0.0, 7.57, 6.8], [2.52, 5.04, 7.12], [0.0, 7.57, 9.18], [-0.01, 5.04, 10.08], [2.51, 7.56, 10.08], [2.52, 5.04, 10.96], [0.0, 7.56, 13.04], [2.52, 5.04, 13.4], [0.0, 7.56, 16.71], [2.52, 5.04, 17.07], [0.0, 7.56, 19.15], [-0.09, 5.0, 19.97], [2.48, 7.45, 19.95], [2.45, 4.93, 20.88], [-0.26, 7.36, 23.0], [2.19, 4.83, 23.32], [4.03, 5.35, 44.13], [-1.46, 7.48, 44.43], [1.73, 5.16, 44.08], [1.56, 8.13, 43.52], [0.8, 3.75, 43.29], [-9.24, 9.67, 42.89], [-1.4, 1.47, 42.23], [1.98, 7.35, 41.89], [-0.33, 8.05, 41.59], [1.14, 5.89, 41.01], [-2.74, 3.73, 40.76], [0.43, 0.78, 40.69], [2.03, 4.3, 39.4], [3.52, 6.43, 39.33], [-8.83, 9.37, 38.94], [-0.64, 7.11, 38.59], [-1.24, 2.77, 38.12], [-2.95, 3.41, 37.84], [1.58, 5.48, 37.3], [-0.14, 6.11, 37.02], [-0.73, 1.77, 36.56], [-9.35, 9.6, 36.21], [0.15, 7.49, 35.82], [3.31, 4.58, 35.75], [-0.09, 3.02, 34.45], [1.4, 5.16, 34.37], [-2.55, 3.05, 33.98], [3.96, 5.83, 33.63], [1.69, 6.54, 33.17], [-0.03, 7.18, 32.89], [-8.95, 9.24, 32.35], [4.46, 4.83, 32.07], [2.19, 5.54, 31.6], [-3.06, 3.28, 31.26], [-0.29, 1.17, 30.86], [-0.49, 8.38, 30.79], [2.84, 6.86, 29.51], [-4.1, 13.92, 29.43], [0.4, 6.81, 29.22], [1.89, 4.68, 28.67], [-0.41, 5.39, 28.25], [-0.39, 1.07, 28.01], [-2.58, 2.96, 27.31], [0.81, 8.81, 26.99], [0.19, 4.49, 26.69], [-0.22, 7.32, 26.56], [3.01, 5.22, 25.8], [-0.63, 2.26, 26.05], [-2.7, 5.35, 44.13], [-3.14, 12.52, 44.43], [-5.0, 5.16, 44.08], [-5.16, 8.13, 43.52], [-0.88, 8.79, 43.29], [-0.84, 4.63, 42.89], [-3.08, 6.51, 42.23], [-4.74, 7.35, 41.89], [-7.05, 8.05, 41.59], [-5.59, 5.89, 41.01], [-4.43, 8.77, 40.76], [-1.25, 5.82, 40.69], [0.35, 9.34, 39.4], [-3.21, 6.43, 39.33], [-0.43, 4.33, 38.94], [-2.32, 12.15, 38.59], [-2.92, 7.82, 38.12], [-4.63, 8.46, 37.84], [-5.15, 5.48, 37.3], [-1.82, 11.15, 37.02], [-2.42, 6.81, 36.56], [-0.94, 4.56, 36.21], [-6.57, 7.49, 35.82], [-3.41, 4.58, 35.75], [-1.77, 8.07, 34.45], [-0.29, 10.2, 34.37], [-4.23, 8.09, 33.98], [-2.76, 5.83, 33.63], [-5.04, 6.54, 33.17], [-6.75, 7.18, 32.89], [-0.54, 4.2, 32.35], [-2.26, 4.83, 32.07], [-4.54, 5.54, 31.6], [-4.74, 8.32, 31.26], [-1.97, 6.22, 30.86], [-7.2, 8.33, 30.78], [-3.91, 6.83, 29.46], [-0.73, 3.96, 29.39], [-6.35, 6.8, 29.03], [0.19, 9.68, 28.57], [-2.14, 10.34, 28.18], [-2.17, 5.98, 27.91], [-4.36, 8.0, 27.26], [-6.02, 8.83, 26.93], [-1.78, 9.59, 26.5], [-7.04, 7.49, 26.11], [-3.78, 4.98, 25.67], [-2.49, 7.3, 25.97], [-4.38, 10.39, 44.13], [0.23, 2.44, 44.43], [-6.68, 10.2, 44.08], [-6.84, 13.17, 43.52], [-7.6, 8.79, 43.29], [-2.52, 9.67, 42.89], [-4.76, 11.55, 42.23], [-6.42, 12.39, 41.89], [1.36, 3.01, 41.59], [-7.27, 10.93, 41.01], [-6.11, 13.81, 40.76], [-2.93, 10.86, 40.69], [-6.37, 9.34, 39.4], [-4.89, 11.48, 39.33], [-2.11, 9.37, 38.94], [1.04, 2.07, 38.59], [-4.6, 12.86, 38.12], [-6.31, 13.5, 37.84], [-6.83, 10.52, 37.3], [-8.54, 11.15, 37.02], [-4.1, 11.86, 36.56], [-2.62, 9.6, 36.21], [1.83, 2.45, 35.82], [-5.09, 9.62, 35.75], [-3.45, 13.11, 34.45], [-7.01, 10.2, 34.37], [-5.91, 13.13, 33.98], [-4.44, 10.88, 33.63], [-6.72, 11.58, 33.17], [1.65, 2.14, 32.89], [-2.22, 9.24, 32.35], [-3.94, 9.88, 32.07], [-6.22, 10.58, 31.6], [-6.42, 13.36, 31.26], [-3.65, 11.26, 30.86], [1.2, 3.35, 30.77], [-5.61, 11.86, 29.52], [-2.41, 8.9, 29.32], [-8.01, 11.85, 29.12], [-6.61, 9.64, 28.58], [-8.81, 10.32, 28.31], [-3.86, 11.04, 27.94], [-6.04, 13.18, 27.45], [2.4, 3.93, 26.97], [-8.52, 9.67, 26.58], [1.72, 2.5, 25.97], [-5.65, 10.21, 25.78], [-4.36, 12.41, 26.08]], "largest_force_eV_per_A": 0.076}, "run_times": ["structure search with the learned potential PET-MAD and D3 (208 atoms): 279 s on 16 vCPUs (AMD EPYC).", "r²SCAN+rVV10 potentials and edges of a bulk crystal in our DFT code, 2 runs (8 to 12 atoms): 6 to 7 s each on 16 vCPUs (AMD EPYC).", "HSE06 band edges of a bulk crystal in our DFT code, 2 runs (8 to 12 atoms): 8 to 18 s each on 16 vCPUs (AMD EPYC, Intel Xeon).", "r²SCAN+rVV10 relaxation of a slab in our DFT code, 3 runs (64 to 208 atoms): 47 to 311 s each on 16 vCPUs (AMD EPYC, Intel Xeon).", "r²SCAN+rVV10 single point of a slab in our DFT code, 3 runs (64 to 208 atoms): 66 to 360 s each on 16 vCPUs (AMD EPYC)."]}